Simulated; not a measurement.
{"formula": "FrCmTe2", "space_group": "R-3m", "property": "magnetic ground state among collinear orders", "method": {"name": "r²SCAN+rVV10", "program": "dft", "known_error": "On compounds of Ce, Yb and the actinides in our tests, it told rightly whether a magnet has a net moment or is an antiferromagnet in 29 of 41, and gave moments to 30 of 43 that have no magnetic order."}, "notes": ["The moments are spins alone, and a site's is that within a sphere whose radius is about 0.4 of its atom's shortest bond.", "The values with spin–orbit coupling rest on a further run, with no atom moved and the spins started along c. All the others leave it out.", "Nearly all the compounds of Cm and Fr from which the hull is built are copies of like elements' compounds, so a missing competing phase is likelier than usual.", "The gap in r²SCAN+rVV10 is typically 20 to 30% too narrow, by our tests.", "With spin–orbit coupling a gap in r²SCAN+rVV10 is usually too narrow, so it needn't be nearer the real one than the gap without.", "The nearest spins form triangles, whose three spins can't all be opposed. So a non-collinear order, which this search leaves out, may be lower."], "caution": "Some of these results are doubtful; see the notes after them.", "values": {"magnetic_order": "antiferromagnetic", "kind_of_order_is_decided_in_this_method": true, "net_moment_μB_per_formula_unit": 0.0, "site_moments_μB": {"Cm": [6.85, -6.85]}, "with_spin_orbit": {"sizes_of_spin_moments_μB": {"Cm": 6.69}}, "without_it_on_the_same_k_points": {"sizes_of_spin_moments_μB": {"Cm": 6.85}}, "list_of_orders": [{"order": "the ground state's order (spins opposed in 2/3 of the Cm–Cm pairs at 4.59 Å and 1/3 at 9.41 Å)", "energy_meV_per_magnetic_atom": -4.0}, {"order": "spins opposed in 2/3 of the Cm–Cm pairs at 4.59 Å and 2/3 at 9.41 Å", "energy_meV_per_magnetic_atom": -3.9}, {"order": "spins opposed in none of the Cm–Cm pairs at 4.59 Å and all at 9.41 Å", "energy_meV_per_magnetic_atom": -0.3}, {"order": "parallel spins", "energy_meV_per_magnetic_atom": 0}]}, "structure": {"cell": {"a": 4.585, "c": 27.121}, "sites": [["Fr", "3a", 0, 0, 0], ["Cm", "3b", 0, 0, 0.5], ["Te", "6c", 0, 0, 0.23]], "relaxed_in": "r²SCAN+rVV10", "starting_structure": "a guess, made by putting other elements into another crystal's structure, with its cell estimated from like compounds, by learned potentials and a fit to DFT's volumes"}, "ground_state": {"method": "r²SCAN+rVV10", "program": "dft", "energy_above_hull_meV_per_atom": 0}, "notes_on_the_results": {"notes": ["By their coarse meshes of k-points, the list's energies can be several meV off.", "Spins are opposed in 2/3 of the Cm–Cm pairs at 4.58 Å. The spins form alternating (101) layers, 3.9 Å apart.", "This is the lowest state found from four collinear starts. The list's distances and energies, per Cm, are from rougher runs with fewer k-points, on the structure relaxed from parallel spins. With the two compared states relaxed and with the full k-points, this state lies 3.8 meV per Cm below parallel spins."]}}